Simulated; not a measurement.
{"material": "Fm-3m LiI(100) on F-43m ScAuSn(100)", "family": "junctions of semiconductors and insulators", "design": {"substrate": "ScAuSn", "film": "LiI", "fit": 1}, "method": "One abrupt interface between two stoichiometric slabs in vacuum, at 0 K, with the film strained to the substrate. Indices are on the axes of each space group's standard setting. Each crystal was relaxed beforehand in r²SCAN+rVV10 in VASP. The learned potential PET-MAD ranked its faces and endings, and with D3 chose the arrangement, and but for magnetic metals and some other magnets set the film's thinning and inner displacements and each slab's far face, which DFT holds as they are. r²SCAN+rVV10 in our DFT code (PAW, 480 eV, dipole correction) relaxed up to 6 Å on each side of the interface, and the same atoms of each slab alone, for up to three pairs of endings. The values are those of the pair with the highest work of separation less the cost of its two cuts, which is the potential's less what the bare slabs gain in DFT. Band edges are those of the unstrained bulk crystals in HSE06, plus any spin–orbit shift from r²SCAN in VASP, lined up by the atoms' potentials in each slab's middle, and followed to the interface along any field there.", "check_against_measurements": {"summary": "The valence offsets were compared with published measurements on 103 pairs, whatever face was measured, and the conduction offsets on 40, many of them derived from measured gaps. They were 0.91 and 0.93 eV off (root mean square). Half of the valence offsets were within 0.38 eV, but 19 missed by over 1 eV, and the worst by 3.9 eV. Sorted afterwards, those with a face that is said to be made neutral by a partly filled plane, or with a warning of a field, did no better than predicting no change, and those with a gap of over 6 eV were about 1.2 eV off. The work and the dipole are unchecked. About a fifth of the library was added after this comparison: most of its magnets, ordered alloys and semimetals, every crystal of over 24 atoms, and those with Pr, Nd or a noble gas.", "properties": {"valence offset": {"bar": "missed, with a mean error in a change of 0.92 eV, against a bar of 0.35 and 1.76 for predicting no change", "least_change_taken_as_resolved": "0.95 eV"}, "conduction offset": {"bar": "missed, with a mean error in a change of 0.70 eV, against a bar of 0.35 and 1.42 for predicting no change", "least_change_taken_as_resolved": "0.95 eV"}}}, "known_limit": "Our DFT code often warns that a k-mesh, which is shifted off Γ, lacks the crystal's symmetry. For 107 bulk crystals with that warning, the HSE06 gaps were within 0.1 eV of VASP's. Its effect on the slabs is untested.", "warnings": ["Nothing tests how far the two crystals would react in time, or whether this interface could be grown. Other faces, endings or oxygen contents can give very different values."], "caution": "Some of these results are doubtful; see the notes after them.", "substrate": {"formula": "ScAuSn", "space_group": "F-43m", "lattice_lengths_A": [6.45, 6.45, 6.45], "face": "(100)", "cells_in_the_ending": 2, "outer_planes_before_relaxing": "Au, Sc₂Sn₂ at 1.6 Å", "on_the_relaxed_bare_face": "each element's outermost atom lies at a depth of 0.0 Å for Au, 1.0 Å for Sn and 1.2 Å for Sc", "hse06_gap_eV": 0.16, "r2scan_rvv10_gap_without_spin_orbit_coupling_eV": 0.22, "spin_orbit_coupling_included": true, "bare_ionisation_energy_eV": 3.99, "bare_electron_affinity_eV": 3.83}, "film": {"formula": "LiI", "space_group": "Fm-3m", "lattice_lengths_A": [5.97, 5.97, 5.97], "face": "(100)", "cells_in_the_ending": 1, "outer_planes_before_relaxing": "LiI, LiI at 3.0 Å", "on_the_relaxed_bare_face": "each element's outermost atom lies at a depth of 0.0 Å for I and 0.3 Å for Li", "note": "The lattice lengths are the unstrained crystal's, and the bare levels the strained film's.", "hse06_gap_eV": 4.96, "r2scan_rvv10_gap_without_spin_orbit_coupling_eV": 4.96, "spin_orbit_coupling_included": true, "bare_ionisation_energy_eV": 6.1, "bare_electron_affinity_eV": 1.13}, "fit": "5 cells of LiI(100) on 4 of ScAuSn(100), with [031] along [01-1], in 83.2 Å² and 154 atoms; the film is strained by −3.4% and −3.4% in the plane and +2.6% along its normal", "values": {"valence_offset_eV": -2.97, "conduction_offset_eV": 1.84, "work_of_separation_J_per_m2": 0.38, "shortest_distance_across_A": 2.76, "interface_dipole_eV": -0.86, "alignment": "straddling (type I), with the lower conduction edge in ScAuSn and the higher valence edge in ScAuSn"}, "standard_errors": {}, "definitions": {"valence_offset_eV": "The film's valence edge less the substrate's.", "conduction_offset_eV": "The film's conduction edge less the substrate's.", "work_of_separation_J_per_m2": "The energy to part the interface into two relaxed slabs, with the film still strained.", "shortest_distance_across_A": "The shortest distance between an atom of the substrate and one of the film.", "interface_dipole_eV": "How far joining raises the film's levels against the substrate's, from where a common vacuum level puts them."}, "search": ["the learned potential PET-MAD, with D3's dispersion, relaxed 32 placings, and has a work of separation of 0.48 J/m² for this one", "ScAuSn(100) is made neutral by a partly filled outer plane, and ends, before relaxing and in 2 cells of its face, in Au, Sc₂Sn₂ at 1.6 Å", "LiI ends, before relaxing and in one cell of its face, in LiI, LiI at 3.0 Å"], "other_endings": [], "bonding": "shortest distance across 2.76 Å (Li–Au, the film's atom first); contacts within 1.17 times their covalent radii and 0.7 Å of both atoms' shortest: Li–Au 2.4 per nm² at 2.76–2.81 Å, I–Sc 1.2 per nm² at 3.20 Å, I–Au 1.2 per nm² at 3.20 Å", "structure": {"cell_A": [[0.0, 9.121, 0.0], [-9.121, 0.0, 0.0], [0.0, 0.0, 56.0]], "symbols": "Au Sc Sn Sc Sn Au Au Sc Sn Sc Sn Au Au Sc Sn Sc Sn Au Au Sc Sn Sc Sn Au Au Sc Sn Sc Sn Au Au Sc Sn Sc Sn Au Au Sc Sn Sc Sn Au Au Sc Sn Sc Sn Au Au Sc Sn Sc Sn Au Au Sc Sn Sc Sn Au Au Sc Sn Sc Sn Au Au Sc Sn Sc Sn Au Au Sc Sn Sc Sn Au Au Sc Sn Sc Sn Au Li I Li I Li I Li I Li I Li I Li I Li I Li I Li I Li I Li I Li I Li I Li I Li I Li I Li I Li I Li I Li I Li I Li I Li I Li I Li I Li I Li I Li I Li I Li I Li I Li I Li I Li I", "substrate_atoms": 84, "positions_from_the_learned_potential_A": [[-0.0, 2.28, 6.69], [-4.56, 4.4, 7.94], [-2.46, 2.28, 7.72], [-9.12, 4.72, 7.95], [-6.66, 2.28, 7.72], [-6.84, 4.56, 9.47], [-2.28, 4.56, 9.47], [-6.84, 2.28, 11.06], [-9.12, 4.57, 11.09], [-2.28, 2.28, 11.06], [-9.12, 9.12, 11.09], [0.0, 2.28, 12.67], [0.0, 6.84, 12.67], [-4.56, 4.56, 14.29], [-2.28, 2.28, 14.29], [0.0, 4.56, 14.29], [-6.84, 2.28, 14.29], [-6.84, 4.56, 15.9], [-2.28, 4.56, 15.9], [-6.84, 2.28, 17.51], [-0.0, 4.56, 17.51], [-6.84, 6.84, 17.51], [-4.56, 4.56, 17.51], [0.0, 2.28, 19.12], [-9.12, 6.84, 19.12], [-4.56, 4.56, 20.74], [-2.28, 2.28, 20.74], [0.0, 4.56, 20.74], [-2.28, 6.84, 20.74], [-6.84, 4.56, 22.35], [-2.28, 4.56, 22.35], [-2.29, 6.85, 23.96], [-9.12, 4.57, 23.91], [-2.32, 2.28, 23.95], [-0.01, 0.01, 23.91], [-0.03, 2.28, 25.5], [-9.11, 6.86, 25.49], [-0.15, 0.02, 27.06], [-6.85, 6.68, 27.2], [-8.97, 4.57, 27.03], [-6.91, 2.38, 27.24], [-2.26, 4.6, 28.43], [-4.56, 6.84, 6.69], [-9.12, 8.96, 7.94], [-7.02, 6.84, 7.72], [-4.56, 0.16, 7.95], [-2.1, 6.84, 7.72], [-2.28, 9.12, 9.47], [-6.84, 9.12, 9.47], [-2.28, 6.84, 11.06], [-4.56, 0.0, 11.09], [-6.84, 6.84, 11.06], [-4.56, 4.56, 11.09], [-4.56, 6.84, 12.67], [-4.56, 2.28, 12.67], [0.0, 0.0, 14.29], [-6.84, 6.84, 14.29], [-4.56, 0.0, 14.29], [-2.28, 6.84, 14.29], [-2.28, 0.0, 15.9], [-6.84, 0.0, 15.9], [-2.28, 6.84, 17.51], [-4.56, 9.12, 17.51], [-2.28, 2.28, 17.51], [-0.0, 9.12, 17.51], [-4.56, 6.84, 19.12], [-4.56, 2.28, 19.12], [0.0, 0.0, 20.74], [-6.84, 6.84, 20.74], [-4.56, 0.0, 20.74], [-6.84, 2.28, 20.74], [-2.28, 9.12, 22.35], [-6.84, 0.0, 22.35], [-6.83, 2.28, 23.95], [-4.55, 9.12, 23.98], [-6.81, 6.84, 23.95], [-4.57, 4.56, 23.98], [-4.55, 6.83, 25.6], [-4.58, 2.28, 25.61], [-4.82, 4.53, 27.27], [-2.27, 2.18, 27.25], [-4.35, 0.0, 27.22], [-2.24, 7.01, 27.21], [-6.89, 9.08, 28.46], [-4.91, 6.83, 48.98], [-2.18, 5.92, 49.31], [-2.17, 5.92, 46.38], [-4.91, 6.83, 46.17], [-4.92, 6.83, 43.18], [-2.18, 5.92, 43.18], [-2.18, 5.92, 40.12], [-4.92, 6.83, 40.12], [-4.92, 6.83, 37.05], [-2.18, 5.92, 37.05], [-2.17, 5.88, 34.16], [-4.91, 6.84, 33.97], [-4.96, 6.83, 31.17], [-2.13, 5.92, 31.18], [-1.26, 8.66, 48.98], [-7.65, 7.74, 49.31], [-7.65, 7.75, 46.38], [-1.26, 8.66, 46.17], [-1.27, 8.66, 43.18], [-7.65, 7.74, 43.18], [-7.65, 7.74, 40.12], [-1.27, 8.66, 40.12], [-1.27, 8.66, 37.05], [-7.65, 7.74, 37.05], [-7.66, 7.8, 34.15], [-1.31, 8.67, 34.01], [-1.31, 8.66, 31.17], [-7.72, 7.76, 31.1], [-3.09, 3.18, 48.98], [-0.35, 2.27, 49.31], [-0.35, 2.27, 46.38], [-3.09, 3.18, 46.17], [-3.09, 3.18, 43.18], [-0.36, 2.27, 43.18], [-0.36, 2.27, 40.12], [-3.09, 3.18, 40.12], [-3.09, 3.18, 37.05], [-0.36, 2.27, 37.05], [-0.34, 2.27, 34.09], [-3.12, 3.14, 33.91], [-3.01, 3.15, 30.98], [-0.32, 2.27, 30.96], [-8.56, 5.01, 48.98], [-5.82, 4.09, 49.31], [-5.82, 4.1, 46.38], [-8.56, 5.01, 46.17], [-8.56, 5.01, 43.18], [-5.83, 4.1, 43.18], [-5.83, 4.1, 40.12], [-8.56, 5.01, 40.12], [-8.56, 5.01, 37.05], [-5.83, 4.1, 37.05], [-5.78, 4.1, 34.3], [-8.5, 4.99, 34.03], [-8.49, 4.98, 31.25], [-5.65, 4.18, 30.49], [-6.74, 1.36, 48.98], [-4.0, 0.45, 49.31], [-4.0, 0.45, 46.38], [-6.74, 1.36, 46.17], [-6.74, 1.36, 43.18], [-4.0, 0.45, 43.18], [-4.0, 0.45, 40.12], [-6.74, 1.36, 40.12], [-6.74, 1.36, 37.05], [-4.0, 0.45, 37.05], [-4.01, 0.46, 34.32], [-6.68, 1.39, 33.9], [-6.73, 1.5, 31.0], [-4.11, 0.32, 30.34]], "relaxed_positions_A": [[-0.0, 2.28, 6.69], [-4.56, 4.4, 7.94], [-2.46, 2.28, 7.72], [-9.12, 4.72, 7.95], [-6.66, 2.28, 7.72], [-6.84, 4.56, 9.47], [-2.28, 4.56, 9.47], [-6.84, 2.28, 11.06], [-9.12, 4.57, 11.09], [-2.28, 2.28, 11.06], [-9.12, 9.12, 11.09], [0.0, 2.28, 12.67], [0.0, 6.84, 12.67], [-4.56, 4.56, 14.29], [-2.28, 2.28, 14.29], [0.0, 4.56, 14.29], [-6.84, 2.28, 14.29], [-6.84, 4.56, 15.9], [-2.28, 4.56, 15.9], [-6.84, 2.28, 17.51], [0.0, 4.56, 17.51], [-6.84, 6.84, 17.51], [-4.56, 4.56, 17.51], [0.0, 2.28, 19.12], [-9.12, 6.84, 19.12], [-4.56, 4.56, 20.74], [-2.28, 2.28, 20.74], [0.0, 4.56, 20.74], [-2.28, 6.84, 20.74], [-6.84, 4.56, 22.35], [-2.28, 4.56, 22.35], [-2.29, 6.84, 23.96], [-9.12, 4.56, 23.92], [-2.31, 2.28, 23.97], [-0.0, 0.01, 23.92], [-0.01, 2.29, 25.51], [-9.1, 6.86, 25.48], [-0.14, 0.01, 27.06], [-6.85, 6.67, 27.22], [-8.97, 4.58, 27.04], [-6.9, 2.42, 27.27], [-2.3, 4.59, 28.36], [-4.56, 6.84, 6.69], [-9.12, 8.96, 7.94], [-7.02, 6.84, 7.72], [-4.56, 0.16, 7.95], [-2.1, 6.84, 7.72], [-2.28, 9.12, 9.47], [-6.84, 9.12, 9.47], [-2.28, 6.84, 11.06], [-4.56, 0.0, 11.09], [-6.84, 6.84, 11.06], [-4.56, 4.56, 11.09], [-4.56, 6.84, 12.67], [-4.56, 2.28, 12.67], [0.0, 0.0, 14.29], [-6.84, 6.84, 14.29], [-4.56, 0.0, 14.29], [-2.28, 6.84, 14.29], [-2.28, 0.0, 15.9], [-6.84, 0.0, 15.9], [-2.28, 6.84, 17.51], [-4.56, 9.12, 17.51], [-2.28, 2.28, 17.51], [0.0, 9.12, 17.51], [-4.56, 6.84, 19.12], [-4.56, 2.28, 19.12], [0.0, 0.0, 20.74], [-6.84, 6.84, 20.74], [-4.56, 0.0, 20.74], [-6.84, 2.28, 20.74], [-2.28, 9.12, 22.35], [-6.84, 0.0, 22.35], [-6.83, 2.27, 23.97], [-4.56, 9.12, 23.98], [-6.81, 6.84, 23.96], [-4.56, 4.55, 23.98], [-4.54, 6.83, 25.57], [-4.58, 2.27, 25.6], [-4.81, 4.54, 27.2], [-2.27, 2.14, 27.27], [-4.32, -0.01, 27.22], [-2.22, 7.02, 27.23], [-6.86, 9.09, 28.39], [-4.91, 6.83, 49.14], [-2.17, 5.92, 49.47], [-2.17, 5.92, 46.54], [-4.9, 6.83, 46.33], [-4.91, 6.83, 43.34], [-2.17, 5.92, 43.34], [-2.17, 5.92, 40.28], [-4.91, 6.83, 40.28], [-4.91, 6.83, 37.22], [-2.17, 5.92, 37.22], [-2.17, 5.87, 34.14], [-4.92, 6.85, 34.13], [-4.96, 6.83, 31.2], [-2.15, 5.89, 31.28], [-1.26, 8.66, 49.14], [-7.64, 7.74, 49.47], [-7.64, 7.75, 46.54], [-1.26, 8.66, 46.33], [-1.26, 8.66, 43.34], [-7.65, 7.75, 43.34], [-7.65, 7.75, 40.28], [-1.26, 8.66, 40.28], [-1.26, 8.66, 37.22], [-7.65, 7.75, 37.22], [-7.67, 7.8, 34.1], [-1.32, 8.67, 34.16], [-1.33, 8.62, 31.18], [-7.74, 7.75, 31.19], [-3.08, 3.18, 49.14], [-0.35, 2.27, 49.47], [-0.34, 2.27, 46.54], [-3.08, 3.18, 46.33], [-3.09, 3.18, 43.34], [-0.35, 2.27, 43.34], [-0.35, 2.27, 40.28], [-3.09, 3.18, 40.28], [-3.09, 3.18, 37.22], [-0.35, 2.27, 37.22], [-0.34, 2.26, 34.03], [-3.1, 3.14, 34.11], [-3.01, 3.06, 30.61], [-0.35, 2.26, 31.09], [-8.56, 5.01, 49.14], [-5.82, 4.09, 49.47], [-5.82, 4.1, 46.54], [-8.55, 5.01, 46.33], [-8.56, 5.01, 43.34], [-5.82, 4.1, 43.34], [-5.82, 4.1, 40.28], [-8.56, 5.01, 40.28], [-8.56, 5.01, 37.22], [-5.82, 4.1, 37.22], [-5.77, 4.08, 34.16], [-8.51, 4.99, 34.19], [-8.52, 5.01, 31.33], [-5.69, 4.18, 30.73], [-6.73, 1.36, 49.14], [-3.99, 0.45, 49.47], [-3.99, 0.45, 46.54], [-6.73, 1.36, 46.33], [-6.73, 1.36, 43.34], [-4.0, 0.45, 43.34], [-4.0, 0.45, 40.28], [-6.73, 1.36, 40.28], [-6.73, 1.36, 37.22], [-4.0, 0.45, 37.22], [-4.03, 0.47, 34.35], [-6.7, 1.38, 34.07], [-6.78, 1.56, 30.65], [-4.1, 0.3, 30.4]], "largest_force_eV_per_A": 0.054}, "notes_on_the_results": {"warnings": ["ScAuSn's bare levels, and so the dipole, are those of its partly filled plane, and may be far from a real surface's. So may the line-up, where the crystals hardly bond."]}, "run_times": ["structure search with the learned potential PET-MAD and D3 (154 atoms): 161 s on 16 vCPUs (AMD EPYC).", "r²SCAN+rVV10 potentials and edges of a bulk crystal in our DFT code, 2 runs (2 to 3 atoms): 4 s each on 16 vCPUs (AMD EPYC).", "HSE06 band edges of a bulk crystal in our DFT code, 2 runs (2 to 3 atoms): 6 to 10 s each on 16 vCPUs (AMD EPYC).", "r²SCAN+rVV10 relaxation of a slab in our DFT code, 3 runs (70 to 154 atoms): 20 to 363 s each on 16 vCPUs (AMD EPYC).", "r²SCAN+rVV10 single point of a slab in our DFT code, 3 runs (70 to 154 atoms): 31 to 111 s each on 16 vCPUs (AMD EPYC, Intel Xeon)."]}